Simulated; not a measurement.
{"formula": "Tl9ThTe6", "space_group": "I4/m", "property": "orbital make-up of the electronic states", "method": {"name": "r²SCAN+rVV10, with Löwdin's projections of the states", "program": "our DFT code", "known_error": "In our tests on 61 crystals, our DFT code and VASP agreed within 0.05 eV on a centre and 1 point on a share nine times in ten, but another choice of orbitals often changes a share by 10 to 60% of itself, and typically moves a centre by 0.1 eV, or by 0.3 for an early metal's d and 0.7 for a metal's p."}, "notes": ["Our DFT code projects the states on free atoms' orbitals, made orthogonal by Löwdin's method, and our own script averages over energy, so counts and shares are approximate.", "A shell's centre is the mean energy of the middle 80% of its filled states, over all its element's atoms, and its marks are the means around their 10% and 90% points. Its count includes its share of the bonds, so a formally empty shell has one too.", "Energies are from the Fermi level, and states are counted down to −12 eV, or −17 for Tl 6s, Tl 6p, Th 6d, Te 5s and Te 5p. A shell may have gaps between its marks, so its centre is a mean and needn't be a level. Weight in a distant band can pull a mark far out, and the centre too.", "Densities of states are of both spins, and are converged to about 5%, except beside narrow peaks and in dips. Those at the Fermi level are averaged over about 0.1 eV, so beside a steep edge they take in its tail.", "The rest of the states lies in shells that aren't named, such as most elements' outer s, or in no orbital, as between the atoms. Most metals' empty p shells aren't projected on, so their neighbours' counts and shares take in part of that weight.", "The d shell of Th is wide enough to take in part of the neighbours' states, so its weight in the filled states and at the Fermi level can be too high.", "The f shell of Th is empty in the free atom, so its count is mixed in from other states, and its weight in the filled states and at the Fermi level depends much on the projection.", "These states are calculated without spin–orbit coupling, which would split Te 5p, Th 5f, Th 6d and Tl 6p."], "values": {"filled_shells": {"Tl 6s": {"electrons_per_atom": 1.8, "centre_eV": -6.11, "lower_mark_eV": -8.1, "upper_mark_eV": -2.3}, "Tl 6p": {"electrons_per_atom": 1.2, "centre_eV": null, "lower_mark_eV": null, "upper_mark_eV": -1.6}, "Th 6d": {"electrons_per_atom": 2.4, "centre_eV": null, "lower_mark_eV": null, "upper_mark_eV": -1.6}, "Th 5f": {"electrons_per_atom": 0.6, "centre_eV": -2.39, "lower_mark_eV": -4.8, "upper_mark_eV": -1.3}, "Te 5s": {"electrons_per_atom": 1.7, "centre_eV": -11.64, "lower_mark_eV": -12.8, "upper_mark_eV": -8.7}, "Te 5p": {"electrons_per_atom": 4.3, "centre_eV": -2.99, "lower_mark_eV": -5.7, "upper_mark_eV": -1.8}}, "states_at_the_fermi_level_per_eV_per_atom": 0.41, "mean_states_per_eV_per_atom_in_ranges_from_the_fermi_level": {"−1.5 to 0 eV": 0.062, "−0.3 to 0 eV": 0.2, "0 to 0.3 eV": 0.49, "0 to 1.5 eV": 0.98}, "shares_at_the_fermi_level_percent": {"Tl 6p": 60, "Th 6d": 16, "Te 5p": 7, "Te 5s": 6, "Tl 6s": 4, "Th 5f": 3, "the rest": 3}, "states_at_the_fermi_level_per_eV_per_atom_of_its_element": {"Tl 6s": 0.032, "Tl 6p": 0.44, "Th 6d": 1.05, "Th 5f": 0.23, "Te 5s": 0.061, "Te 5p": 0.079}}, "structure": {"cell": {"a": 8.885, "c": 13.319}, "sites": [["Tl", "2a", 0, 0, 0], ["Tl", "16i", 0.152, 0.3593, 0.3367], ["Th", "2b", 0, 0, 0.5], ["Te", "4e", 0, 0, 0.2647], ["Te", "8h", 0.1756, 0.3492, 0]], "relaxed_in": "r²SCAN+rVV10", "starting_structure": "a guess, made by putting other elements into another crystal's structure, and relaxing or resizing it with learned potentials"}, "ground_state": {"method": "r²SCAN+rVV10", "program": "our DFT code", "energy_above_hull_meV_per_atom": 20, "magnetic_order": "none"}, "notes_on_the_results": {"notes": ["Part of Tl 6p lies far down, among the s bands, which pull its lower mark down to −11.5 eV, and can pull its centre too, which comes out at −4.82 eV, so neither is given as a value.", "Part of Th 6d lies far down, among the s bands, which pull its lower mark down to −10.6 eV, and can pull its centre too, which comes out at −4.13 eV, so neither is given as a value.", "Within 1.5 eV of the Fermi level the density of states, per eV and atom and averaged over about 0.1 eV, is highest (2.00) at +1.40 eV. Unaveraged, it is under 0.002, as in a gap or a very light band, from about −1.02 to −0.37 eV.", "The remaining notes are on the crystal's structure and ground state.", "The ground state's Fermi level lies about 0.4 eV above a gap of about 0.6 eV, with 1 electron between them for every 16 atoms."]}, "run_times": {"this_property": ["Our DFT code, r²SCAN+rVV10 single point with density of states (16 atoms, 6×6×6 k-mesh, 10×10×10 k-mesh for the density of states): 41 s on 16 vCPUs (AMD EPYC)."]}}